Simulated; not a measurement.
{"material": "Pnma Sb₂S₃(100) on C2/c V₂Se₉(110)", "family": "junctions of semiconductors and insulators", "design": {"substrate": "V2Se9", "film": "Sb2S3", "fit": 1}, "method": "One abrupt interface between two stoichiometric slabs in vacuum, at 0 K, with the film strained to the substrate. Indices are on the axes of each space group's standard setting. Each crystal was relaxed beforehand in r²SCAN+rVV10 in VASP. The learned potential PET-MAD ranked its faces and endings, and with D3 chose the arrangement, and but for magnetic metals and some other magnets set the film's thinning and inner displacements and each slab's far face, which DFT holds as they are. r²SCAN+rVV10 in our DFT code (PAW, 480 eV, dipole correction) relaxed up to 6 Å on each side of the interface, and the same atoms of each slab alone, for up to three pairs of endings. The values are those of the pair with the highest work of separation less the cost of its two cuts, which is the potential's less what the bare slabs gain in DFT. Band edges are those of the unstrained bulk crystals in HSE06, plus any spin–orbit shift from r²SCAN in VASP, lined up by the atoms' potentials in each slab's middle, and followed to the interface along any field there.", "check_against_measurements": {"summary": "The valence offsets were compared with published measurements on 103 pairs, whatever face was measured, and the conduction offsets on 40, many of them derived from measured gaps. They were 0.91 and 0.93 eV off (root mean square). Half of the valence offsets were within 0.38 eV, but 19 missed by over 1 eV, and the worst by 3.9 eV. Sorted afterwards, those with a face that is said to be made neutral by a partly filled plane, or with a warning of a field, did no better than predicting no change, and those with a gap of over 6 eV were about 1.2 eV off. The work and the dipole are unchecked. About a fifth of the library was added after this comparison: most of its magnets, ordered alloys and semimetals, every crystal of over 24 atoms, and those with Pr, Nd or a noble gas.", "properties": {"valence offset": {"bar": "missed, with a mean error in a change of 0.92 eV, against a bar of 0.35 and 1.76 for predicting no change", "least_change_taken_as_resolved": "0.95 eV"}, "conduction offset": {"bar": "missed, with a mean error in a change of 0.70 eV, against a bar of 0.35 and 1.42 for predicting no change", "least_change_taken_as_resolved": "0.95 eV"}}}, "warnings": ["Nothing tests how far the two crystals would react in time, or whether this interface could be grown. Other faces, endings or oxygen contents can give very different values."], "caution": "Some of these results are doubtful; see the notes after them.", "substrate": {"formula": "V2Se9", "space_group": "C2/c", "lattice_lengths_A": [10.542, 12.554, 8.15], "face": "(110)", "cells_in_the_ending": 1, "outer_planes_before_relaxing": "Se, Se at 0.7 Å, VSe at 1.1 Å, Se₄ at 2.4 Å (the cut goes through a plane of Se₂, and leaves it partly filled, with Se)", "on_the_relaxed_bare_face": "each element's outermost atom lies at a depth of 0.0 Å for Se and 1.8 Å for V", "hse06_gap_eV": 1.53, "r2scan_rvv10_gap_without_spin_orbit_coupling_eV": 0.8, "spin_orbit_coupling_included": true, "bare_ionisation_energy_eV": 5.71, "bare_electron_affinity_eV": 4.18}, "film": {"formula": "Sb2S3", "space_group": "Pnma", "lattice_lengths_A": [11.443, 3.839, 11.22], "face": "(100)", "cells_in_the_ending": 1, "outer_planes_before_relaxing": "S, SbS at 0.8 Å, SbS at 1.9 Å, SbS at 2.8 Å", "on_the_relaxed_bare_face": "each element's outermost atom lies at a depth of 0.0 Å for S and 0.7 Å for Sb", "note": "The lattice lengths are the unstrained crystal's, and the bare levels the strained film's.", "hse06_gap_eV": 1.78, "r2scan_rvv10_gap_without_spin_orbit_coupling_eV": 1.47, "spin_orbit_coupling_included": true, "bare_ionisation_energy_eV": 5.81, "bare_electron_affinity_eV": 4.03}, "fit": "3 cells of Sb₂S₃(100) on 2 of V₂Se₉(110), with [001] along [1-12], in 133.3 Å² and 252 atoms; the film is strained by +3.7% and −0.5% in the plane and −1.2% along its normal", "values": {"valence_offset_eV": -0.46, "conduction_offset_eV": -0.2, "work_of_separation_J_per_m2": 0.24, "shortest_distance_across_A": 2.45, "interface_dipole_eV": -0.36, "alignment": "staggered (type II), with the lower conduction edge in Sb₂S₃ and the higher valence edge in V₂Se₉"}, "standard_errors": {}, "definitions": {"valence_offset_eV": "The film's valence edge less the substrate's.", "conduction_offset_eV": "The film's conduction edge less the substrate's.", "work_of_separation_J_per_m2": "The energy to part the interface into two relaxed slabs, with the film still strained.", "shortest_distance_across_A": "The shortest distance between an atom of the substrate and one of the film.", "interface_dipole_eV": "How far joining raises the film's levels against the substrate's, from where a common vacuum level puts them."}, "search": ["the learned potential PET-MAD, with D3's dispersion, relaxed 32 placings, and has a work of separation of 0.27 J/m² for this one", "V₂Se₉ ends, before relaxing and in one cell of its face, in Se, Se at 0.7 Å, VSe at 1.1 Å, Se₄ at 2.4 Å (the cut goes through a plane of Se₂, and leaves it partly filled, with Se)", "Sb₂S₃ ends, before relaxing and in one cell of its face, in S, SbS at 0.8 Å, SbS at 1.9 Å, SbS at 2.8 Å"], "other_endings": [], "bonding": "shortest distance across 2.45 Å (S–V, the film's atom first); contacts within 1.17 times their covalent radii and 0.7 Å of both atoms' shortest: S–V 0.8 per nm² at 2.45 Å, Sb–Se 0.8 per nm² at 2.83 Å", "structure": {"cell_A": [[7.595, 8.178, 0.0], [-8.705, 8.178, 0.0], [0.0, 0.0, 60.48]], "symbols": "Se Se V Se Se Se Se Se V Se Se Se Se V Se Se Se Se Se V Se Se Se Se V Se Se Se Se Se V Se Se Se Se V Se Se Se Se Se V Se Se Se Se V Se Se Se Se Se V Se Se Se Se V Se Se Se Se Se V Se Se Se Se V Se Se Se Se Se V Se Se Se Se V Se Se Se Se Se V Se Se Se Se V Se Se Se Se Se V Se Se Se Se V Se Se Se Se Se V Se Se Se Se V Se Se Se Se Se V Se Se Se Se V Se Se Se Se Se V Se Se S Sb S S Sb Sb S S Sb S S Sb S S Sb Sb S S Sb S S Sb S S Sb Sb S S Sb S S Sb S S Sb Sb S S Sb S S Sb S S Sb Sb S S Sb S S Sb S S Sb Sb S S Sb S S Sb S S Sb Sb S S Sb S S Sb S S Sb Sb S S Sb S S Sb S S Sb Sb S S Sb S S Sb S S Sb Sb S S Sb S S Sb S S Sb Sb S S Sb S S Sb S S Sb Sb S S Sb S", "substrate_atoms": 132, "positions_from_the_learned_potential_A": [[5.01, 5.8, 6.76], [-5.6, 11.34, 7.61], [-3.28, 12.27, 8.43], [-1.68, 13.99, 7.87], [1.71, 4.21, 9.18], [-3.16, 9.85, 8.76], [2.64, 7.87, 9.34], [-7.53, 8.99, 9.32], [-5.54, 10.36, 9.95], [-1.34, 11.2, 9.57], [-4.29, 12.8, 10.38], [0.35, 6.11, 11.44], [6.15, 7.09, 11.45], [-6.56, 8.38, 11.56], [-4.46, 9.69, 12.1], [2.25, 2.63, 12.25], [-0.86, 8.91, 12.4], [2.79, 6.32, 12.41], [-2.39, 12.47, 13.57], [-1.39, 14.79, 13.68], [1.61, 7.54, 14.04], [0.14, 4.53, 14.72], [5.24, 7.46, 14.82], [3.77, 4.44, 15.5], [-2.49, 13.55, 15.87], [-1.49, 15.86, 15.97], [2.58, 5.66, 17.14], [-2.46, 11.25, 17.14], [-5.01, 9.33, 17.34], [1.72, 2.32, 17.36], [-4.91, 11.78, 17.99], [-1.28, 13.08, 18.05], [5.0, 5.89, 18.1], [0.93, 7.55, 19.49], [-1.49, 8.54, 19.54], [-6.01, 9.84, 19.6], [-3.94, 11.12, 20.23], [2.79, 4.11, 20.25], [0.25, 2.19, 20.45], [3.35, 7.78, 20.46], [-1.84, 13.93, 21.62], [-0.28, 8.07, 21.72], [-5.98, 9.0, 22.09], [0.69, 5.98, 22.77], [-2.35, 8.91, 22.87], [4.32, 5.9, 23.55], [-1.94, 15.01, 23.92], [0.18, 0.96, 24.02], [3.11, 7.15, 25.12], [-1.96, 12.71, 25.19], [-4.5, 10.83, 25.29], [2.19, 3.75, 25.42], [4.29, 5.07, 26.0], [-0.21, 6.3, 26.15], [5.55, 7.34, 26.12], [-6.59, 8.76, 27.14], [-1.38, 10.62, 28.28], [-5.46, 11.25, 27.58], [-3.5, 12.67, 28.26], [3.16, 5.54, 28.22], [0.72, 3.5, 28.66], [-3.96, 9.28, 28.42], [-1.6, 15.7, 29.57], [1.02, 1.11, 29.04], [-5.44, 10.29, 29.94], [0.77, 7.05, 30.0], [-3.14, 5.8, 6.76], [2.55, 11.34, 7.61], [-2.72, 4.1, 8.43], [-1.12, 5.81, 7.87], [1.16, 12.38, 9.18], [4.99, 9.85, 8.76], [-5.51, 7.87, 9.34], [0.62, 8.99, 9.32], [2.61, 10.36, 9.95], [-0.78, 3.02, 9.57], [-3.74, 4.62, 10.38], [-0.2, 14.29, 11.44], [-2.0, 7.09, 11.45], [1.58, 8.38, 11.56], [3.69, 9.69, 12.1], [1.7, 10.81, 12.25], [-0.31, 0.73, 12.4], [-5.36, 6.32, 12.41], [-1.84, 4.3, 13.57], [-0.84, 6.61, 13.68], [-6.54, 7.54, 14.04], [-0.42, 12.7, 14.72], [-2.91, 7.46, 14.82], [-4.38, 4.44, 15.5], [-1.94, 5.37, 15.87], [-0.93, 7.68, 15.97], [-5.57, 5.66, 17.14], [-1.91, 3.07, 17.14], [3.14, 9.33, 17.34], [1.17, 10.5, 17.36], [3.24, 11.78, 17.99], [-0.73, 4.9, 18.05], [-3.15, 5.89, 18.1], [-7.22, 7.55, 19.49], [6.66, 8.54, 19.54], [2.14, 9.84, 19.6], [4.21, 11.12, 20.23], [2.24, 12.29, 20.25], [-0.31, 10.37, 20.45], [-4.8, 7.78, 20.46], [-1.28, 5.75, 21.62], [-8.43, 8.07, 21.72], [2.17, 9.0, 22.09], [0.14, 14.16, 22.77], [5.8, 8.91, 22.87], [-3.83, 5.9, 23.55], [-1.38, 6.83, 23.92], [-0.38, 9.14, 24.02], [-4.96, 7.22, 25.12], [-1.42, 4.56, 25.17], [3.48, 10.92, 25.29], [1.56, 12.17, 25.54], [-3.85, 5.12, 26.05], [-0.8, 14.52, 26.15], [-2.59, 7.37, 26.13], [1.32, 9.15, 27.37], [-0.87, 2.1, 27.67], [2.61, 11.4, 27.65], [-2.86, 4.34, 28.26], [-4.76, 5.67, 28.32], [0.42, 12.0, 28.98], [3.59, 9.12, 28.16], [-1.41, 7.78, 29.68], [0.24, 9.54, 29.68], [2.78, 10.18, 30.07], [-7.27, 7.75, 30.83], [0.74, 1.83, 53.72], [-1.82, 2.02, 53.06], [1.2, 5.25, 52.94], [5.95, 7.46, 51.98], [1.91, 3.11, 51.78], [3.02, 7.24, 51.15], [-1.24, 2.64, 50.79], [3.59, 4.94, 50.13], [6.62, 8.22, 49.75], [3.99, 8.29, 49.11], [1.7, 2.89, 48.08], [1.39, 5.53, 47.45], [-1.63, 2.23, 47.15], [4.06, 5.41, 46.36], [0.65, 1.75, 46.07], [4.14, 8.46, 45.48], [0.75, 4.8, 45.19], [6.43, 7.99, 44.41], [3.41, 4.69, 44.1], [3.11, 7.33, 43.47], [0.76, 1.87, 42.43], [-1.83, 1.96, 41.8], [1.18, 5.26, 41.51], [5.99, 7.53, 40.71], [1.8, 3.02, 40.42], [3.0, 7.21, 39.82], [-1.19, 2.69, 39.53], [3.61, 4.96, 38.75], [6.65, 8.26, 38.45], [4.04, 8.35, 37.82], [1.72, 2.83, 36.7], [1.38, 5.67, 36.13], [-1.56, 2.26, 35.78], [4.0, 5.45, 35.06], [0.64, 1.76, 34.67], [4.23, 8.62, 34.28], [0.65, 4.8, 33.91], [6.37, 8.02, 33.08], [3.51, 4.81, 32.77], [3.12, 7.39, 32.25], [-2.16, 4.56, 53.72], [-4.72, 4.75, 53.06], [-1.7, 7.98, 52.94], [3.05, 10.19, 51.98], [-0.99, 5.84, 51.78], [0.12, 9.96, 51.15], [-4.14, 5.36, 50.79], [0.69, 7.66, 50.13], [3.72, 10.94, 49.75], [1.09, 11.02, 49.11], [-1.21, 5.62, 48.08], [-1.51, 8.25, 47.45], [-4.53, 4.96, 47.15], [1.16, 8.14, 46.36], [-2.25, 4.48, 46.07], [1.24, 11.19, 45.48], [-2.16, 7.53, 45.19], [3.53, 10.71, 44.41], [0.5, 7.42, 44.1], [0.21, 10.05, 43.47], [-2.14, 4.6, 42.43], [-4.73, 4.68, 41.8], [-1.72, 7.99, 41.51], [3.09, 10.26, 40.71], [-1.1, 5.74, 40.42], [0.1, 9.93, 39.82], [-4.09, 5.42, 39.53], [0.71, 7.68, 38.75], [3.74, 10.99, 38.45], [1.14, 11.08, 37.82], [-1.24, 5.66, 36.79], [-1.49, 8.36, 36.06], [-4.58, 5.06, 35.78], [1.12, 8.17, 35.21], [-2.02, 4.61, 34.71], [1.58, 11.57, 34.45], [-2.25, 7.49, 33.87], [3.56, 10.81, 33.12], [0.58, 7.49, 32.8], [0.17, 9.97, 31.95], [-5.07, 7.28, 53.72], [-7.62, 7.47, 53.06], [-4.61, 10.71, 52.94], [0.14, 12.92, 51.98], [-3.89, 8.56, 51.78], [-2.78, 12.69, 51.15], [-7.04, 8.09, 50.79], [-2.21, 10.39, 50.13], [0.81, 13.67, 49.75], [-1.81, 13.75, 49.11], [-4.11, 8.35, 48.08], [-4.41, 10.98, 47.45], [-7.43, 7.68, 47.15], [-1.75, 10.86, 46.36], [-5.15, 7.2, 46.07], [-1.66, 13.92, 45.48], [-5.06, 10.26, 45.19], [0.63, 13.44, 44.41], [-2.4, 10.14, 44.1], [-2.7, 12.78, 43.47], [-5.04, 7.33, 42.43], [-7.63, 7.41, 41.8], [-4.62, 10.72, 41.51], [0.19, 12.98, 40.71], [-4.0, 8.47, 40.42], [-2.8, 12.66, 39.82], [-7.0, 8.14, 39.53], [-2.19, 10.41, 38.75], [0.84, 13.71, 38.45], [-1.76, 13.8, 37.82], [-4.21, 8.37, 36.72], [-4.49, 10.98, 36.13], [-7.5, 7.66, 35.7], [-1.7, 10.81, 34.94], [-5.1, 7.34, 34.66], [-1.51, 14.05, 34.19], [-5.03, 10.27, 33.8], [0.66, 13.37, 32.98], [-2.48, 10.21, 32.73], [-2.72, 12.8, 32.11]], "relaxed_positions_A": [[5.01, 5.8, 6.76], [-5.6, 11.34, 7.61], [-3.28, 12.27, 8.43], [-1.68, 13.99, 7.87], [1.71, 4.21, 9.18], [-3.16, 9.85, 8.76], [2.64, 7.87, 9.34], [-7.53, 8.99, 9.32], [-5.54, 10.36, 9.95], [-1.34, 11.2, 9.57], [-4.29, 12.8, 10.38], [0.35, 6.11, 11.44], [6.15, 7.09, 11.45], [-6.56, 8.38, 11.56], [-4.46, 9.69, 12.1], [2.25, 2.63, 12.25], [-0.86, 8.91, 12.4], [2.79, 6.32, 12.41], [-2.39, 12.47, 13.57], [-1.39, 14.79, 13.68], [1.61, 7.54, 14.04], [0.14, 4.53, 14.72], [5.24, 7.46, 14.82], [3.77, 4.44, 15.5], [-2.49, 13.55, 15.87], [-1.49, 15.86, 15.97], [2.58, 5.66, 17.14], [-2.46, 11.25, 17.14], [-5.01, 9.33, 17.34], [1.72, 2.32, 17.36], [-4.91, 11.78, 17.99], [-1.28, 13.08, 18.05], [5.0, 5.89, 18.1], [0.93, 7.55, 19.49], [-1.49, 8.54, 19.54], [-6.01, 9.84, 19.6], [-3.94, 11.12, 20.23], [2.79, 4.11, 20.25], [0.25, 2.19, 20.45], [3.35, 7.78, 20.46], [-1.84, 13.93, 21.62], [-0.28, 8.07, 21.72], [-5.98, 9.0, 22.09], [0.69, 5.98, 22.77], [-2.35, 8.91, 22.87], [4.32, 5.9, 23.55], [-1.94, 15.01, 23.92], [0.18, 0.96, 24.02], [3.1, 7.11, 25.14], [-1.94, 12.7, 25.21], [-4.45, 10.82, 25.38], [2.23, 3.74, 25.43], [4.3, 5.06, 26.02], [-0.18, 6.31, 26.11], [5.56, 7.34, 26.13], [-6.6, 8.84, 27.15], [-1.38, 10.55, 28.25], [-5.45, 11.21, 27.64], [-3.47, 12.66, 28.28], [3.19, 5.53, 28.23], [0.72, 3.55, 28.67], [-3.97, 9.28, 28.57], [-1.47, 15.69, 29.6], [1.06, 1.18, 29.09], [-5.43, 10.39, 30.03], [0.86, 7.05, 29.9], [-3.14, 5.8, 6.76], [2.55, 11.34, 7.61], [-2.72, 4.1, 8.43], [-1.12, 5.81, 7.87], [1.16, 12.38, 9.18], [4.99, 9.85, 8.76], [-5.51, 7.87, 9.34], [0.62, 8.99, 9.32], [2.61, 10.36, 9.95], [-0.78, 3.02, 9.57], [-3.74, 4.62, 10.38], [-0.2, 14.29, 11.44], [-2.0, 7.09, 11.45], [1.58, 8.38, 11.56], [3.69, 9.69, 12.1], [1.7, 10.81, 12.25], [-0.31, 0.73, 12.4], [-5.36, 6.32, 12.41], [-1.84, 4.3, 13.57], [-0.84, 6.61, 13.68], [-6.54, 7.54, 14.04], [-0.42, 12.7, 14.72], [-2.91, 7.46, 14.82], [-4.38, 4.44, 15.5], [-1.94, 5.37, 15.87], [-0.93, 7.68, 15.97], [-5.57, 5.66, 17.14], [-1.91, 3.07, 17.14], [3.14, 9.33, 17.34], [1.17, 10.5, 17.36], [3.24, 11.78, 17.99], [-0.73, 4.9, 18.05], [-3.15, 5.89, 18.1], [-7.22, 7.55, 19.49], [6.66, 8.54, 19.54], [2.14, 9.84, 19.6], [4.21, 11.12, 20.23], [2.24, 12.29, 20.25], [-0.31, 10.37, 20.45], [-4.8, 7.78, 20.46], [-1.28, 5.75, 21.62], [-8.43, 8.07, 21.72], [2.17, 9.0, 22.09], [0.14, 14.16, 22.77], [5.8, 8.91, 22.87], [-3.83, 5.9, 23.55], [-1.38, 6.83, 23.92], [-0.38, 9.14, 24.02], [-4.97, 7.2, 25.15], [-1.39, 4.54, 25.16], [3.5, 10.91, 25.3], [1.57, 12.16, 25.48], [-3.83, 5.12, 26.04], [-0.77, 14.55, 26.11], [-2.59, 7.38, 26.14], [1.38, 9.12, 27.27], [-0.85, 2.07, 27.72], [2.63, 11.38, 27.63], [-2.85, 4.34, 28.25], [-4.76, 5.66, 28.3], [0.41, 12.0, 28.9], [3.7, 9.17, 28.16], [-1.34, 7.77, 29.62], [0.32, 9.52, 29.51], [2.82, 10.25, 30.02], [-7.14, 7.83, 30.85], [0.8, 1.81, 53.65], [-1.75, 1.99, 53.0], [1.26, 5.23, 52.88], [6.01, 7.44, 51.92], [1.98, 3.09, 51.72], [3.09, 7.21, 51.09], [-1.17, 2.61, 50.73], [3.66, 4.91, 50.06], [6.68, 8.19, 49.68], [4.06, 8.27, 49.04], [1.76, 2.87, 48.01], [1.46, 5.5, 47.39], [-1.56, 2.2, 47.08], [4.12, 5.38, 46.3], [0.72, 1.72, 46.01], [4.21, 8.44, 45.42], [0.81, 4.78, 45.13], [6.5, 7.96, 44.35], [3.47, 4.66, 44.04], [3.17, 7.3, 43.41], [0.83, 1.85, 42.36], [-1.77, 1.93, 41.74], [1.24, 5.24, 41.44], [6.06, 7.51, 40.65], [1.87, 2.99, 40.36], [3.07, 7.18, 39.76], [-1.13, 2.67, 39.47], [3.68, 4.93, 38.68], [6.71, 8.24, 38.39], [4.11, 8.33, 37.75], [1.75, 2.83, 36.69], [1.37, 5.74, 36.06], [-1.5, 2.27, 35.78], [4.04, 5.44, 34.98], [0.74, 1.73, 34.66], [4.24, 8.53, 34.21], [0.67, 4.76, 33.88], [6.46, 8.05, 33.07], [3.62, 4.77, 32.67], [3.23, 7.39, 32.16], [-2.1, 4.53, 53.65], [-4.66, 4.72, 53.0], [-1.64, 7.95, 52.88], [3.11, 10.16, 51.92], [-0.92, 5.81, 51.72], [0.19, 9.94, 51.09], [-4.07, 5.34, 50.73], [0.75, 7.64, 50.06], [3.78, 10.92, 49.68], [1.16, 10.99, 49.04], [-1.14, 5.59, 48.01], [-1.44, 8.23, 47.39], [-4.46, 4.93, 47.08], [1.22, 8.11, 46.3], [-2.18, 4.45, 46.01], [1.3, 11.16, 45.42], [-2.09, 7.5, 45.13], [3.6, 10.69, 44.35], [0.57, 7.39, 44.04], [0.27, 10.03, 43.41], [-2.07, 4.58, 42.36], [-4.67, 4.66, 41.74], [-1.66, 7.96, 41.44], [3.16, 10.23, 40.65], [-1.04, 5.72, 40.36], [0.17, 9.91, 39.76], [-4.03, 5.39, 39.47], [0.78, 7.66, 38.68], [3.81, 10.96, 38.39], [1.21, 11.05, 37.75], [-1.23, 5.71, 36.72], [-1.52, 8.43, 36.01], [-4.59, 5.05, 35.73], [1.22, 8.18, 35.11], [-1.93, 4.52, 34.67], [1.6, 11.55, 34.35], [-2.17, 7.58, 33.78], [3.64, 10.8, 33.13], [0.67, 7.48, 32.69], [0.23, 9.94, 31.92], [-5.0, 7.26, 53.65], [-7.56, 7.45, 53.0], [-4.54, 10.68, 52.88], [0.21, 12.89, 51.92], [-3.83, 8.54, 51.72], [-2.72, 12.66, 51.09], [-6.97, 8.06, 50.73], [-2.15, 10.36, 50.06], [0.88, 13.64, 49.68], [-1.75, 13.72, 49.04], [-4.04, 8.32, 48.01], [-4.35, 10.95, 47.39], [-7.37, 7.66, 47.08], [-1.68, 10.84, 46.3], [-5.09, 7.18, 46.01], [-1.6, 13.89, 45.42], [-4.99, 10.23, 45.13], [0.69, 13.41, 44.35], [-2.33, 10.12, 44.04], [-2.63, 12.75, 43.41], [-4.97, 7.3, 42.36], [-7.57, 7.38, 41.74], [-4.56, 10.69, 41.44], [0.25, 12.96, 40.65], [-3.94, 8.45, 40.36], [-2.74, 12.63, 39.76], [-6.93, 8.12, 39.47], [-2.12, 10.38, 38.68], [0.91, 13.69, 38.39], [-1.7, 13.78, 37.75], [-4.12, 8.36, 36.66], [-4.49, 11.02, 36.05], [-7.41, 7.63, 35.71], [-1.7, 10.84, 34.87], [-5.13, 7.29, 34.62], [-1.54, 13.97, 34.03], [-5.02, 10.28, 33.76], [0.71, 13.4, 32.9], [-2.35, 10.04, 32.65], [-2.65, 12.82, 32.01]], "largest_force_eV_per_A": 0.035}, "notes_on_the_results": {"warnings": ["Alone, the slab of V₂Se₉ carries a field, by which its bare levels were moved 0.14 eV.", "Alone, the slab of V₂Se₉ has states deep in its gap, as a face that isn't fully reconstructed does. Its bare levels, the dipole and the work may therefore be far from a real surface's, and so may the line-up where the crystals hardly bond.", "The joined cell has next to no gap in r²SCAN, so the offsets depend on how the states there are filled."]}, "run_times": ["structure search with the learned potential PET-MAD and D3 (252 atoms): 827 s on 16 vCPUs (AMD EPYC).", "r²SCAN+rVV10 potentials and edges of a bulk crystal in our DFT code, 2 runs (20 to 22 atoms): 6 to 25 s each on 16 vCPUs (AMD EPYC, Intel Xeon).", "HSE06 band edges of a bulk crystal in our DFT code (22 atoms): 12 s on 60 vCPUs (AMD EPYC).", "HSE06 band edges of a bulk crystal in our DFT code (20 atoms): 18 s on 16 vCPUs (AMD EPYC).", "r²SCAN+rVV10 relaxation of a slab in our DFT code, 4 runs (120 to 252 atoms): 62 to 3,806 s each on 16 vCPUs (AMD EPYC).", "r²SCAN+rVV10 single point of a slab in our DFT code, 3 runs (120 to 252 atoms): 88 to 442 s each on 16 vCPUs (AMD EPYC, Intel Xeon)."]}